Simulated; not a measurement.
{"material": "amorphous Ge₂₀Si₁₄Te₃₈.₃S₂₇.₇", "family": "chalcogenide glasses", "design": {"Ge": 20, "As": 0, "Sb": 0, "Si": 14, "Ga": 0, "chalcogens": {"Te": 58, "S": 42}}, "nominal_atomic_percent": {"Ge": 20, "Si": 14, "Te": 38.28, "S": 27.72}, "method": "One small cell of this glass, which a learned potential quenched from the melt. r²SCAN-D3 in the DFT code relaxed the atoms without spin, in a cell whose volume the potential had set, and HSE06 was run on the result. A gap lies between a cell's highest filled and lowest empty levels at Γ. The gap without tail states leaves about four orbitals per hundred atoms out of each band. The formation energy is from the elements' crystals, with no correction. The quench is many orders of magnitude faster than any real melt's, and the glass has no hydrogen or pores, so a deposited film may be denser or lighter. This composition may crystallise or unmix when it is really melted. In tests r²SCAN-D3 lowered the potential's resting cells by 20 to 75 meV/atom, so the potential's structures are approximate.", "check_against_measurements": "None of these values has been checked against measurements.", "atoms_in_the_cell": {"Ge": 16, "S": 22, "Si": 11, "Te": 30}, "shows_crystalline_order": false, "formation_energy_ev_per_atom": -0.182, "r2scan_gap_ev": 0.175, "r2scan_gap_without_tail_states_ev": 1.174, "hse06_gap_ev": 0.292, "hse06_gap_without_tail_states_ev": 1.544, "relaxation": {"converged": true, "steps": 15, "energy_change_ev": -1.464, "largest_force_left_ev_per_angstrom": 0.045}, "structure_from_the_learned_potential": {"cubic_cell_side_angstrom": 13.788, "positions_angstrom": {"Ge": [[1.921, 0.834, 11.485], [12.972, 2.471, 11.368], [2.511, 12.055, 0.26], [7.981, 5.013, 5.426], [3.842, 0.152, 6.582], [7.591, 12.28, 6.055], [4.542, 1.327, 11.463], [4.644, 12.38, 3.299], [3.581, 7.588, 11.154], [2.501, 7.458, 8.797], [3.264, 6.714, 13.551], [9.022, 12.311, 9.165], [10.447, 5.042, 5.779], [6.76, 4.251, 10.048], [11.02, 0.879, 11.879], [11.922, 0.498, 8.171]], "S": [[5.771, 11.666, 7.449], [10.442, 11.484, 3.094], [9.222, 2.051, 11.165], [12.348, 8.501, 2.943], [7.296, 12.183, 10.662], [10.401, 3.441, 0.431], [3.718, 11.855, 9.859], [5.414, 9.006, 11.052], [7.544, 12.371, 1.162], [9.334, 1.073, 2.96], [0.783, 2.212, 12.924], [10.65, 13.562, 0.067], [12.304, 10.181, 0.182], [5.37, 0.924, 9.295], [6.959, 6.979, 5.894], [9.076, 9.124, 1.352], [4.595, 11.692, 13.175], [7.372, 1.618, 0.158], [2.04, 1.587, 5.875], [2.25, 9.414, 11.771], [4.137, 8.048, 7.326], [6.564, 6.478, 9.28]], "Si": [[9.678, 3.15, 2.46], [11.034, 9.812, 1.877], [8.686, 3.006, 12.991], [13.672, 8.947, 1.293], [5.674, 12.617, 9.342], [1.04, 13.732, 5.044], [5.547, 6.467, 7.428], [8.818, 0.3, 1.019], [8.499, 10.913, 2.398], [12.545, 5.48, 8.969], [4.032, 10.519, 11.506]], "Te": [[0.365, 0.445, 2.666], [4.099, 3.895, 10.782], [7.599, 5.164, 12.474], [12.429, 5.033, 11.43], [9.162, 10.441, 7.446], [11.139, 7.579, 8.682], [0.611, 1.658, 9.254], [0.392, 9.295, 5.905], [4.9, 7.854, 1.485], [5.688, 0.658, 4.654], [0.856, 9.513, 8.537], [12.659, 12.877, 6.014], [0.655, 6.739, 0.356], [11.474, 7.487, 5.976], [9.026, 0.647, 7.643], [7.631, 4.594, 2.857], [11.401, 12.492, 10.301], [1.936, 10.176, 2.052], [2.928, 0.528, 1.613], [11.659, 3.929, 3.779], [6.703, 10.362, 4.083], [3.562, 6.725, 3.596], [11.078, 3.682, 7.925], [2.686, 11.78, 5.262], [4.293, 4.325, 6.89], [3.342, 4.09, 2.868], [3.936, 4.19, 0.104], [6.833, 3.126, 6.87], [1.089, 5.37, 7.958], [0.71, 12.399, 12.223]]}}, "structure_relaxed_by_dft": {"cubic_cell_side_angstrom": 13.788, "positions_angstrom": {"Ge": [[2.015, 0.929, 11.686], [13.01, 2.389, 11.477], [2.273, 11.882, 0.487], [8.155, 5.245, 5.121], [3.768, 0.113, 6.8], [7.363, 12.31, 6.221], [4.661, 1.355, 11.507], [4.509, 12.34, 3.541], [3.321, 7.552, 11.245], [2.496, 7.284, 8.797], [3.167, 6.451, 13.528], [8.948, 12.166, 9.229], [10.7, 5.348, 5.467], [6.775, 4.306, 10.019], [10.966, 0.884, 11.869], [11.695, 0.649, 8.218]], "S": [[5.597, 11.57, 7.543], [10.737, 11.477, 2.862], [9.272, 2.112, 11.052], [12.065, 8.208, 2.596], [7.254, 11.96, 10.728], [10.605, 3.556, 0.216], [3.677, 11.892, 10.164], [5.198, 8.84, 11.237], [7.597, 12.778, 1.637], [9.63, 1.505, 2.947], [0.841, 2.473, 12.979], [10.59, 13.604, 0.032], [12.249, 9.854, 13.644], [5.379, 0.842, 9.322], [6.916, 7.032, 5.729], [8.943, 9.44, 1.105], [4.348, 11.367, 13.54], [7.512, 1.894, 0.203], [1.915, 1.6, 6.128], [1.971, 9.35, 11.769], [4.026, 7.77, 7.195], [6.558, 6.498, 9.235]], "Si": [[9.925, 3.529, 2.259], [10.986, 9.765, 1.588], [8.802, 3.187, 12.856], [13.577, 8.683, 1.102], [5.619, 12.517, 9.455], [0.867, 0.041, 5.238], [5.639, 6.349, 7.354], [8.924, 0.595, 1.127], [8.661, 11.105, 2.455], [12.623, 5.31, 8.792], [3.838, 10.404, 11.695]], "Te": [[0.284, 0.552, 2.815], [4.117, 3.885, 10.742], [7.753, 5.339, 12.361], [12.262, 4.895, 11.214], [9.12, 10.433, 7.377], [11.166, 7.413, 8.733], [0.516, 1.447, 9.439], [0.34, 9.023, 5.947], [4.715, 7.807, 1.34], [5.755, 0.561, 4.832], [0.893, 9.38, 8.55], [12.367, 13.102, 6.025], [0.59, 6.436, 0.311], [11.423, 7.921, 6.079], [8.768, 0.495, 7.752], [7.944, 5.079, 2.511], [11.301, 12.484, 10.331], [1.418, 10.182, 2.278], [2.844, 0.286, 1.88], [11.973, 4.354, 3.453], [7.166, 10.282, 4.264], [3.48, 6.612, 3.449], [11.391, 3.659, 7.362], [2.485, 11.823, 5.364], [4.752, 4.042, 6.801], [3.878, 3.936, 3.022], [4.026, 4.003, 0.039], [7.451, 3.411, 6.873], [1.185, 5.228, 7.814], [0.652, 12.533, 12.407]]}}, "run_times": ["a learned potential's quench at 0.5 K/ps in LAMMPS, 4 melts to a run, 4 runs (400 atoms): 4,849 to 5,471 s each on 4 vCPUs (AMD EPYC).", "a learned potential's quench of 6 small cells in LAMMPS (79 atoms): 173 s on 4 vCPUs (AMD EPYC).", "r²SCAN-D3 relaxation, 6 runs (79 to 81 atoms): 61 to 202 s each on 16 vCPUs (AMD EPYC).", "r²SCAN-D3 single point, 6 runs (79 to 81 atoms): 8 to 12 s each on 16 vCPUs (AMD EPYC).", "HSE06 single point, 6 runs (79 to 81 atoms): 22 to 37 s each on 16 vCPUs (AMD EPYC)."]}